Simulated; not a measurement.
{"property": "nucleation of a metal on a surface: a small cluster, flat against heaped", "metal": "Pt", "atoms": 4, "substrate": "Mo(110)", "series": ["Pt clusters on Mo(110), by the number of atoms", "Clusters of 4 atoms on Mo(110), by the metal", "Clusters of 4 Pt atoms, by the substrate"], "slab": "The slab was cut from the bulk crystal, and its lowest 48 atoms are held. Its cell has 96 atoms.", "method": "Plane-wave PAW DFT, with a dipole correction, a 3×3 k-mesh and 0.15 eV of Gaussian smearing, from which the energies are extrapolated to none. r²SCAN+rVV10 (cutoff 570 eV) chose the structures. RPBE (420 eV) and PBEsol (420 eV) relaxed those again wherever they give a value, with no wider search. Each of these has its own lattice constant. In the DFT code each final energy had a search for lower electronic states with collinear spins, which doesn't try every magnetic order. There is no spin–orbit, zero-point or thermal term, and no vibrations were calculated. The free atom is in each method's lowest state, which needn't be the real atom's.", "search": "The learned potentials PET-MAD-S v1.6.0 and PET-OMat-S v1.0.0 (with D3) relaxed 216 random, grown and altered starts, and any that split or came within 4.3 Å of its periodic image was dropped. r²SCAN+rVV10 at 450 eV on a 2×2 k-mesh shifted off Γ began to relax 10 of their low structures, and went on with 3, of which 2 had the full settings. A potential also chose some of the relaxations' steps, but every structure here ends on DFT's own forces (at most 0.06 eV/Å, or 0.08 in the other relaxed methods).", "definitions": "A cluster is heaped if an atom sits on top of others, or stands over 1.2 Å above one and clearly further from the slab, so an upright one counts. Any other is called flat, and can be tilted, puckered or even three-dimensional. Either may be a saddle. One under which a bond of the slab has parted counts apart, as reacted. Reactions, alloying and defects weren't searched for. But for their difference, the energies are of the lower of flat and heaped, and a positive binding is a gain.", "known_errors": "This method missed our own marks against measurements. In r²SCAN+rVV10, dimers' binding on metals had a median error of 47% (0.09 eV; always guessing the measured median gives 34%), too strong in 6 of 14, with the right sign in 10 of 11 changes over 0.1 eV. Lone atoms' binding, nearly all on metals, had a median error of 26% (0.53 eV; always guessing the measured median gives 15%), too strong in 21 of 26, with the right sign in 48 of 62 changes over 0.1 eV. Whether the flat cluster of six is the lower gave the observed wetting in 50 of 59 pairs, and wrongly said 'wets' in 9 and 'does not wet' in 0, while guessing that metals alone are wetted gets 50. No nitride, silica or passivated face was among these. A search of twice the effort from another seed, on 25 random pairs of this sort, ended over 0.1 eV lower for 8 of 129 structures and as much higher for 1 (by at most 1.2 eV, or 11% of that one's binding against free atoms). It found 6 forms that the first hadn't, and missed 3. With a denser mesh (and a metal one layer thicker) or a wider sheet, the binding per atom of 12 clusters of four against free atoms moved by at most 0.09 eV (2%). Heaped less flat moved by at most 0.11 eV (10% of its mean size), but for one case whose new search missed the lowest heap, by 2.0 eV.", "doubts": ["Some of these results are doubtful; see the notes after them."], "energies_eV": {"heaped less flat, for the whole cluster (positive if flat is lower)": {"r²SCAN+rVV10": 2.24, "RPBE": 1.95, "PBEsol": 2.19}, "binding per atom, against lone adatoms": {"r²SCAN+rVV10": 0.15, "RPBE": 0.05, "PBEsol": 0.18}, "binding of the last atom, against a lone adatom": {"r²SCAN+rVV10": 0.27, "RPBE": 0.14, "PBEsol": 0.32}, "energy per atom over the bulk metal": {"r²SCAN+rVV10": -0.71, "RPBE": -0.92, "PBEsol": -0.66}, "binding per atom, against free atoms": {"r²SCAN+rVV10": 6.82, "RPBE": 5.75, "PBEsol": 7.08}, "binding against two clusters, of 2 and 2 atoms": {"r²SCAN+rVV10": 0.46, "RPBE": 0.28, "PBEsol": 0.48}}, "agreement_on_the_sign": {"heaped less flat, for the whole cluster (positive if flat is lower)": "all 3 methods agree", "binding per atom, against lone adatoms": "all 3 methods agree"}, "structures_in_r²SCAN+rVV10": {"surface_cell_ang": [[10.89, -7.7], [7.26, 10.27]], "flat": {"shape": "a line", "raised_atoms": 0, "distances_between_neighbours_ang": [2.69, 2.73, 2.73], "each_atom's_nearest_in_the_slab_ang": ["Mo 2.51, Mo 2.54, Mo 2.81, Mo 2.88", "Mo 2.55, Mo 2.57, Mo 2.85, Mo 2.90", "Mo 2.55, Mo 2.57, Mo 2.85, Mo 2.89", "Mo 2.51, Mo 2.54, Mo 2.81, Mo 2.87"], "heights_over_the_clean_slab's_highest_atom_but_H_ang": [1.9, 1.95, 1.95, 1.9], "largest_move_of_a_slab_atom_but_H_ang": 0.19, "bader_charge_e": -2.88, "atoms'_Hirshfeld_moments_muB": [0.0, 0.0, 0.0, 0.0], "moment_of_the_cell_muB": 0.0, "work_function_eV": 4.67, "binding_within_the_cluster_lifted_off_and_frozen_eV": 6.73, "binding_of_that_frozen_cluster_to_the_slab_eV": 20.54, "distance_to_its_periodic_image_ang": 8.3, "atoms_from_its_middle_ang": ["Pt -4.08 -0.08 -0.03", "Pt -1.34 -0.02 0.03", "Pt 1.34 0.02 0.03", "Pt 4.08 0.08 -0.03"], "nearest_slab_atoms_ang": ["Mo 5.12 1.37 -1.91", "Mo -5.12 -1.37 -1.91", "Mo -3.06 1.38 -1.84", "Mo 3.06 -1.38 -1.84", "Mo -0.32 1.39 -1.84", "Mo 0.32 -1.39 -1.84", "Mo 2.40 1.39 -1.87", "Mo -2.41 -1.39 -1.87", "Mo 5.85 -1.25 -1.86", "Mo -5.85 1.25 -1.86"]}, "heaped": {"shape": "three-dimensional", "raised_atoms": 1, "distances_between_neighbours_ang": [2.56, 2.59, 2.59, 2.92, 2.92, 3.25], "each_atom's_nearest_in_the_slab_ang": ["Mo 2.53, Mo 2.55, Mo 2.69", "Mo 2.52, Mo 2.52, Mo 2.81", "Mo 2.53, Mo 2.55, Mo 2.69", "Mo 3.83"], "heights_over_the_clean_slab's_highest_atom_but_H_ang": [1.97, 1.92, 1.97, 3.85], "largest_move_of_a_slab_atom_but_H_ang": 0.14, "bader_charge_e": -2.27, "atoms'_Hirshfeld_moments_muB": [0.0, 0.0, 0.0, 0.0], "moment_of_the_cell_muB": 0.0, "work_function_eV": 4.79, "binding_within_the_cluster_lifted_off_and_frozen_eV": 9.83, "binding_of_that_frozen_cluster_to_the_slab_eV": 15.19, "distance_to_its_periodic_image_ang": 9.3, "atoms_from_its_middle_ang": ["Pt 0.29 1.79 -0.46", "Pt 1.34 -0.95 -0.50", "Pt -1.59 -0.87 -0.46", "Pt -0.04 0.03 1.42"], "nearest_slab_atoms_ang": ["Mo 2.42 0.36 -2.36", "Mo 0.47 -2.41 -2.36", "Mo -2.27 -2.37 -2.38", "Mo 1.48 2.93 -2.38", "Mo -0.36 0.25 -2.39", "Mo -1.28 2.85 -2.36", "Mo -3.11 0.26 -2.36", "Mo 3.19 -2.25 -2.35"]}}, "lone_adatom": {"binding_against_the_free_atom_eV": {"r²SCAN+rVV10": 6.67, "RPBE": 5.69, "PBEsol": 6.9}, "in_r²SCAN+rVV10": {"each_atom's_nearest_in_the_slab_ang": ["Mo 2.51, Mo 2.51, Mo 2.87, Mo 2.87"], "heights_over_the_clean_slab's_highest_atom_but_H_ang": [1.89], "largest_move_of_a_slab_atom_but_H_ang": 0.11, "bader_charge_e": -0.81, "atoms'_Hirshfeld_moments_muB": [0.0], "moment_of_the_cell_muB": 0.0, "work_function_eV": 4.67}}, "free_atom's_unpaired_electrons": {"r²SCAN+rVV10": 2.0, "RPBE": 2.0, "PBEsol": 2.0}, "bulk_metal_cohesive_energy_eV": {"r²SCAN+rVV10": 6.11, "RPBE": 4.83, "PBEsol": 6.41}, "clean_slab_in_r²SCAN+rVV10": {"work_function_eV": 4.75}, "other_runs": "Those of the lone adatom, the clean slab and the other references are in this pair's record of two atoms, and each smaller cluster's in its own.", "notes_on_the_results": {"doubts": ["The program questioned the state or energy of the free atom in PBEsol (fractionally_occupied_shell)."]}, "run_times": ["search for a cluster's structures on the learned potential PET-MAD-S v1.6.0 (100 atoms): 681 s on 8 vCPUs (AMD EPYC).", "search for a cluster's structures on the learned potential PET-OMat-S v1.0.0 (100 atoms): 488 s on 8 vCPUs (AMD EPYC).", "r²SCAN+rVV10 points of a first look at a cluster (first steps chosen on PET-MAD-S v1.6.0, corrected to them), in the DFT code, 5 runs (100 atoms): 179 to 443 s each on 8 vCPUs (AMD EPYC, AMD EPYC 9755).", "r²SCAN+rVV10 points of a first look at a cluster (first steps chosen on PET-OMat-S v1.0.0, corrected to them), in the DFT code, 5 runs (100 atoms): 346 to 472 s each on 8 vCPUs (AMD EPYC 9755).", "r²SCAN+rVV10 points that relax a cluster (first steps chosen on PET-OMat-S v1.0.0, corrected to them), in the DFT code (100 atoms): 159 s on 8 vCPUs (AMD EPYC).", "r²SCAN+rVV10 points that relax a cluster (first steps chosen on PET-MAD-S v1.6.0, corrected to them), in the DFT code, 2 runs (100 atoms): 202 to 230 s each on 8 vCPUs (AMD EPYC 9755).", "r²SCAN+rVV10 points that relax a cluster, with the search for lower states (first steps chosen on PET-OMat-S v1.0.0, corrected to them), in the DFT code (100 atoms): 1,437 s on 32 vCPUs (AMD EPYC 9755).", "r²SCAN+rVV10 points that relax a cluster, with the search for lower states (first steps chosen on PET-MAD-S v1.6.0, corrected to them), in the DFT code (100 atoms): 1,902 s on 32 vCPUs (AMD EPYC 9755).", "RPBE points that relax a cluster, with the search for lower states (first steps chosen on PET-OMat-S v1.0.0, corrected to them), in the DFT code (100 atoms): 442 s on 32 vCPUs (AMD EPYC 9755).", "PBEsol points that relax a cluster, with the search for lower states (first steps chosen on PET-OMat-S v1.0.0, corrected to them), in the DFT code (100 atoms): 589 s on 32 vCPUs (AMD EPYC 9755).", "r²SCAN+rVV10 single points of a cluster lifted off its slab, with the search for lower states, in the DFT code, 2 runs (4 atoms): 299 to 2,678 s each on 8 vCPUs (AMD EPYC 9755).", "RPBE points that relax a cluster, with the search for lower states (first steps chosen on PET-MAD-S v1.6.0, corrected to them), in the DFT code (100 atoms): 715 s on 32 vCPUs (AMD EPYC 9755).", "PBEsol points that relax a cluster, with the search for lower states (first steps chosen on PET-MAD-S v1.6.0, corrected to them), in the DFT code (100 atoms): 291 s on 32 vCPUs (Intel Xeon)."]}